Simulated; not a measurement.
{"subject": "Diffusion of the Co interstitial along the coincidence interface of B20 CoSi(001) with bcc Ta(110)", "series": ["Interstitials diffusing along the coincidence interface of B20 CoSi(001) with bcc Ta(110), in which the moving element changes", "Diffusion of the Co interstitial along interfaces of CoSi (B20), in which the liner or cap changes"], "method": "Plane-wave PAW r²SCAN, at a cutoff of 510 eV, with no spin–orbit coupling, zero-point energy, tunnelling or entropy. The periodic cell has 204 sites and one defect, 8.8 Å from its images. Its size is fixed, as are the atoms at its second interface, 13.6 Å away through the CoSi and 9.3 Å on the other side. The perfect crystal's cell has 128 sites, and meshes that are about as dense. The perfect crystal's lowest form was also relaxed in r²SCAN in a cell of 432 sites. That changes its lowest energy by -0.11 eV in r²SCAN, and the segregation energies count from there. PBEsol and RPBE take r²SCAN's change. The perfect crystal's barriers are still the smaller cell's. A learned potential proposed the defect's forms and the hops between them, some of several atoms at once, from 4.5 Å into the CoSi, where heights are negative, to 1.0 Å beyond the interface. An optimiser of ours then relaxed on r²SCAN's forces the forms that might be lowest, and the forms and saddles of the lowest routes, aiming at 0.03 eV/Å, on 3 k-points and with a Gaussian smearing of 0.25 eV. Those runs had no spin. Each relaxed hop was traced from end to end, in steps that move no atom by more than about 1 Å, so a short one may have no points but its ends and its top. No frequencies were calculated. Each energy is a single point on 22 k-points, with a search for lower electronic states, extrapolated from a smearing of 0.15 eV. There the program solves a few k-points and interpolates to the rest, and the search's trials take a coarser mesh. The other methods are such single points on r²SCAN's deciding structures, on 22 k-points, scaled to their own volume of CoSi: PBEsol (390 eV, lengths × 1.0007) and RPBE (390 eV, lengths × 1.0174). Lengths, charges and moments are r²SCAN's. A route is a chain of hops that carries the defect on without end, at least partly along the named direction, and its migration barrier is its highest point over that defect's lowest form. Forms with Co on the other element's site, beside an extra atom of that, were sought too, and a barrier counts from one if it's lowest. Hops to them weren't sought systematically, though any that turned up count, and that atom wasn't followed away. The clean interface has the crystal's composition, and a strongly bound defect may mean that a real one doesn't. Each migration barrier counts from the lowest state in its own cell, so where the interface binds the mover it can have a higher one than the crystal and still carry more.", "known_errors": "In random cases without a gap, a second search, twice as hard and on another potential, changed the easiest direction's value by 0.03 eV on average (2% of the mean value), and by over 0.1 eV in 4 of 32, and the other direction's by 0.02 eV on average (1% of the mean value), and by over 0.1 eV in 3 of 32. In tests, mostly of metals' grain boundaries, a new search in a cell of about twice the area changed the easiest direction's value by 0.15 eV on average (8% of the mean value), and by over 0.1 eV in 7 of 12, and the other direction's by 0.13 eV on average (6% of the mean value), and by over 0.1 eV in 3 of 11. One ordered boundary or interface at 0 K isn't a real one, which is more disordered and has many routes. ", "lab_check": "This sort missed its lab check, of activation energies along wires' interfaces. Differences between liners or caps were off by 0.39 eV, or 128% of their measured size. Real liners and caps are often amorphous, and ours are crystals.", "clean_interface": {"method": "r²SCAN", "surface_cells_of_wire_and_partner": [6, 15], "angle_between_their_shortest_lattice_vectors_deg": 1.0, "wire_strain_percent": 0, "partner_principal_strains_percent": [2.7, -3.2], "wire_thickness_A": 13.6, "partner_thickness_A": 9.3, "wire_atoms_in_a_full_layer": 24, "wire_atoms_added_at_the_interface": 0, "wires_outer_layers": [{"atoms": 24, "spacing_from_the_partners_first_layer_A": 2.4}], "pairs_across_the_interface": {"Co-Ta": {"shortest_A": 2.35, "within_3.55_A": {"pairs_per_nm2": 30.4, "mean_A": 2.98}}, "Si-Ta": {"shortest_A": 2.47, "within_3.37_A": {"pairs_per_nm2": 27.8, "mean_A": 2.87}}}, "work_of_separation_J_m2": 3.81, "work_of_parting_one_layer_within_the_wire_J_m2": 3.12, "doubts": ["Some of these results are doubtful; see the notes after them."], "found_by": "learned potentials' searches over translations and the number of the wire's formula units, with the lowest forms relaxed in r²SCAN. The orientation and termination were chosen, and the interface was kept sharp.", "notes_on_the_results": {"doubts": ["It has an electronic state 0.09 eV a cell below the one in which it was relaxed."]}}, "doubts": ["Some of these results are doubtful; see the notes after them."], "in_the_perfect_crystal": [{"defect": "the Co interstitial", "searched": {"PET-OMAT": {"starts": 89, "forms": 2, "paths": 175}, "r²SCAN": {"forms": 2, "paths": 5}}, "forms": [{"form": "A", "atoms_between_sites": ["Co"], "Co_atom_farthest_off_a_site": {"neighbours_A": {"Si": [1.99, 1.99, 1.99], "Co": [2.16]}, "next_atom_beyond_those_A": 2.4, "Voronoi_volume_A3": 8.8, "from_the_nearest_Co_site_A": 1.89, "Bader_charge_e": -1.74, "moment_muB": 0.82}, "host_atoms_well_off_their_sites": 1, "over_the_lowest_form_eV": {"r²SCAN": 0.0}}, {"form": "B", "atoms_between_sites": ["Co"], "Co_atom_farthest_off_a_site": {"neighbours_A": {"Si": [1.96, 2.08, 2.08], "Co": [2.15, 2.17]}, "next_atom_beyond_those_A": 2.41, "Voronoi_volume_A3": 9.0, "from_the_nearest_Co_site_A": 1.84, "Bader_charge_e": -1.32, "moment_muB": 0.7}, "host_atoms_well_off_their_sites": 1, "over_the_lowest_form_eV": {"r²SCAN": 0.6}}], "main_hops": [{"hop": 1, "between_forms": ["B", "A"], "atoms_that_move_A": [["Si", 0.67]], "Si_at_the_top": {"neighbours_A": {"Co": [1.96, 2.11, 2.26, 2.26, 2.35, 2.41], "Si": [2.3, 2.36]}, "next_atom_beyond_those_A": 2.84, "Voronoi_volume_A3": 9.6, "Bader_charge_e": 0.88, "moment_muB": -0.01}, "top": "Its higher end, as no barrier was found between the two.", "top_over_its_two_ends_eV": {"r²SCAN": [0.0, 0.6]}, "top_over_the_lowest_form_eV": {"r²SCAN": 0.6}}, {"hop": 2, "between_forms": ["A", "B"], "atoms_that_move_A": [["Co", 2.64]], "Co_at_the_top": {"neighbours_A": {"Si": [1.97, 2.16, 2.3, 2.51], "Co": [2.11, 2.23, 2.49, 2.52]}, "next_atom_beyond_those_A": 2.81, "Voronoi_volume_A3": 9.8, "moment_muB": 0.98}, "top_over_its_two_ends_eV": {"r²SCAN": [1.4, 0.8]}, "top_over_the_lowest_form_eV": {"r²SCAN": 1.4}}], "lowest_route_in_any_direction": {"hops_in_a_repeat": 6, "repeat_A": 6.19, "highest_hop": 2, "migration_barrier_eV": {"r²SCAN": 1.4, "PBEsol": 1.29, "RPBE": 1.22}}}], "at_the_interface": [{"defect": "the Co interstitial", "searched": {"PET-OMAT": {"starts": 396, "forms": 47, "paths": 630}, "r²SCAN": {"forms": 15, "paths": 12, "further_tops_looked_at": 17}}, "forms": [{"form": "A", "atoms_between_sites": ["Co", "Si"], "Co_atom_farthest_off_a_site": {"height_A": 0.03, "neighbours_A": {"Si": [2.18, 2.25], "Ta": [2.33, 2.43, 2.48, 2.54], "Co": [2.5, 2.56, 2.7]}, "next_atom_beyond_those_A": 3.36, "Voronoi_volume_A3": 12.0, "from_the_nearest_Co_site_A": 2.39, "Bader_charge_e": -1.09, "moment_muB": 0.2}, "host_atoms_well_off_their_sites": 1, "over_the_lowest_form_eV": {"r²SCAN": 0.0}}, {"form": "B", "atoms_between_sites": ["Co"], "Co_atom_farthest_off_a_site": {"height_A": 0.03, "neighbours_A": {"Si": [2.2, 2.24], "Ta": [2.3, 2.33, 2.46, 2.68], "Co": [2.57, 2.61, 2.65]}, "next_atom_beyond_those_A": 3.19, "Voronoi_volume_A3": 11.8, "from_the_nearest_Co_site_A": 2.56, "Bader_charge_e": -1.1, "moment_muB": 0.0}, "host_atoms_well_off_their_sites": 1, "over_the_lowest_form_eV": {"r²SCAN": 0.27}}, {"form": "C", "atoms_between_sites": ["Co"], "Co_atom_farthest_off_a_site": {"height_A": 0.09, "neighbours_A": {"Co": [2.27, 2.48], "Ta": [2.36, 2.39, 2.43, 2.51], "Si": [2.41, 2.54, 2.76]}, "next_atom_beyond_those_A": 3.25, "Voronoi_volume_A3": 12.1, "from_the_nearest_Co_site_A": 1.82, "Bader_charge_e": -0.81, "moment_muB": 0.36}, "host_atoms_well_off_their_sites": 1, "over_the_lowest_form_eV": {"r²SCAN": 0.59}}, {"form": "D", "atoms_between_sites": ["Co", "Ta"], "Co_atom_farthest_off_a_site": {"height_A": 0.02, "neighbours_A": {"Si": [2.23, 2.25], "Ta": [2.37, 2.39, 2.42, 2.57], "Co": [2.45, 2.5, 2.9]}, "next_atom_beyond_those_A": 3.35, "Voronoi_volume_A3": 11.9, "from_the_nearest_Co_site_A": 1.99, "Bader_charge_e": -1.05, "moment_muB": 0.12}, "host_atoms_well_off_their_sites": 1, "over_the_lowest_form_eV": {"r²SCAN": 0.69}}, {"form": "E", "atoms_between_sites": ["Co"], "Co_atom_farthest_off_a_site": {"height_A": 0.12, "neighbours_A": {"Co": [2.19, 2.61], "Ta": [2.31, 2.31, 2.44, 2.61], "Si": [2.43, 2.52]}, "next_atom_beyond_those_A": 2.9, "Voronoi_volume_A3": 11.8, "from_the_nearest_Co_site_A": 1.74, "Bader_charge_e": -0.79, "moment_muB": -0.18}, "host_atoms_well_off_their_sites": 1, "over_the_lowest_form_eV": {"r²SCAN": 0.83}}, {"form": "F", "atoms_between_sites": ["Co", "Si"], "Co_atom_farthest_off_a_site": {"height_A": 0.11, "neighbours_A": {"Si": [2.12, 2.57], "Ta": [2.31, 2.33, 2.51, 2.51], "Co": [2.48, 2.51]}, "next_atom_beyond_those_A": 2.89, "Voronoi_volume_A3": 11.9, "from_the_nearest_Co_site_A": 2.51, "Bader_charge_e": -1.03, "moment_muB": -0.01}, "host_atoms_well_off_their_sites": 1, "over_the_lowest_form_eV": {"r²SCAN": 0.95}}, {"form": "G", "atoms_between_sites": ["Co"], "Co_atom_farthest_off_a_site": {"height_A": 0.06, "neighbours_A": {"Co": [2.26, 2.37], "Ta": [2.29, 2.34, 2.39], "Si": [2.48, 2.65, 2.73]}, "next_atom_beyond_those_A": 2.87, "Voronoi_volume_A3": 12.3, "from_the_nearest_Co_site_A": 2.02, "Bader_charge_e": -0.73, "moment_muB": -0.02}, "host_atoms_well_off_their_sites": 1, "over_the_lowest_form_eV": {"r²SCAN": 1.0}}, {"form": "H", "atoms_between_sites": ["Co", "Si"], "Co_atom_farthest_off_a_site": {"height_A": -1.95, "neighbours_A": {"Si": [2.14, 2.45, 2.53, 2.54, 2.56, 2.7], "Co": [2.35, 2.45, 2.48, 2.5, 2.5, 2.51]}, "next_atom_beyond_those_A": 3.35, "Voronoi_volume_A3": 10.9, "from_the_nearest_Co_site_A": 2.03, "Bader_charge_e": -0.18, "moment_muB": -1.26}, "host_atoms_well_off_their_sites": 2, "over_the_lowest_form_eV": {"r²SCAN": 1.1}}, {"form": "I", "antisites": ["Co on Si"], "atoms_between_sites": ["Co", "Si", "Si"], "Co_atom_farthest_off_a_site": {"height_A": -0.76, "neighbours_A": {"Si": [2.18, 2.39, 2.42, 2.85], "Co": [2.33, 2.54, 2.61, 2.62], "Ta": [2.51, 2.67, 2.69]}, "next_atom_beyond_those_A": 3.42, "Voronoi_volume_A3": 11.7, "from_the_nearest_Co_site_A": 2.23, "Bader_charge_e": -0.65, "moment_muB": 0.61}, "host_atoms_well_off_their_sites": 3, "over_the_lowest_form_eV": {"r²SCAN": 1.15}}, {"form": "J", "antisites": ["Co on Si"], "atoms_between_sites": ["Si"], "Co_atom_farthest_off_a_site": {"height_A": -0.84, "neighbours_A": {"Si": [2.29, 2.36, 2.46], "Co": [2.4, 2.44, 2.47, 2.58, 2.79], "Ta": [2.52, 2.54]}, "next_atom_beyond_those_A": 2.92, "Voronoi_volume_A3": 11.7, "from_the_nearest_Co_site_A": 2.3, "Bader_charge_e": -0.36, "moment_muB": 1.0}, "host_atoms_well_off_their_sites": 2, "over_the_lowest_form_eV": {"r²SCAN": 1.49}}, {"form": "K", "atoms_between_sites": ["Co"], "Co_atom_farthest_off_a_site": {"height_A": 0.04, "neighbours_A": {"Si": [2.14, 2.19], "Ta": [2.24, 2.33, 2.44], "Co": [2.44]}, "next_atom_beyond_those_A": 2.69, "Voronoi_volume_A3": 11.7, "from_the_nearest_Co_site_A": 2.11, "Bader_charge_e": -1.22, "moment_muB": 0.06}, "host_atoms_well_off_their_sites": 1, "over_the_lowest_form_eV": {"r²SCAN": 1.68}}, {"form": "L", "atoms_between_sites": ["Co"], "Co_atom_farthest_off_a_site": {"height_A": 1.09, "neighbours_A": {"Ta": [2.23, 2.29, 2.31, 2.41, 2.73], "Si": [2.48], "Co": [2.56]}, "next_atom_beyond_those_A": 3.17, "Voronoi_volume_A3": 13.0, "from_the_nearest_Co_site_A": 2.5, "Bader_charge_e": -1.17, "moment_muB": 0.04}, "host_atoms_well_off_their_sites": 1, "over_the_lowest_form_eV": {"r²SCAN": 1.72}}, {"form": "M", "atoms_between_sites": ["Co", "Ta"], "Co_atom_farthest_off_a_site": {"height_A": -0.16, "neighbours_A": {"Si": [2.08, 2.18], "Ta": [2.18, 2.57], "Co": [2.33, 2.55, 2.59]}, "next_atom_beyond_those_A": 2.78, "Voronoi_volume_A3": 11.8, "from_the_nearest_Co_site_A": 2.17, "Bader_charge_e": -1.11, "moment_muB": 0.21}, "host_atoms_well_off_their_sites": 2, "over_the_lowest_form_eV": {"r²SCAN": 2.14}}], "main_hops": [{"hop": 1, "between_forms": ["B", "J"], "atoms_that_move_A": [["Si", 2.36], ["Co", 1.84]], "Si_at_the_top": {"height_A": -0.3, "neighbours_A": {"Co": [2.1, 2.12, 2.25, 2.43], "Ta": [2.39, 2.57]}, "next_atom_beyond_those_A": 2.76, "Voronoi_volume_A3": 11.9, "Bader_charge_e": 0.19, "moment_muB": 0.0}, "top_over_its_two_ends_eV": {"r²SCAN": [1.98, 0.77]}, "top_over_the_lowest_form_eV": {"r²SCAN": 2.26}}, {"hop": 2, "between_forms": ["L", "G"], "atoms_that_move_A": [["Co", 3.3]], "Co_at_the_top": {"height_A": 0.26, "neighbours_A": {"Ta": [2.18, 2.18, 2.62], "Si": [2.2, 2.39], "Co": [2.38]}, "next_atom_beyond_those_A": 2.9, "Voronoi_volume_A3": 12.8, "Bader_charge_e": -0.9, "moment_muB": -0.01}, "top_over_its_two_ends_eV": {"r²SCAN": [0.71, 1.42]}, "top_over_the_lowest_form_eV": {"r²SCAN": 2.43}}, {"hop": 3, "between_forms": ["H", "K"], "atoms_that_move_A": [["Co", 2.16], ["Co", 2.13], ["Si", 1.87]], "Co_at_the_top": {"height_A": -1.85, "neighbours_A": {"Si": [2.08, 2.12, 2.34, 2.42], "Co": [2.29, 2.31, 2.43, 2.55]}, "next_atom_beyond_those_A": 2.92, "Voronoi_volume_A3": 10.6, "Bader_charge_e": -0.8, "moment_muB": 0.65}, "top_over_its_two_ends_eV": {"r²SCAN": [1.37, 0.79]}, "top_over_the_lowest_form_eV": {"r²SCAN": 2.46}}, {"hop": 4, "between_forms": ["K", "J"], "atoms_that_move_A": [["Si", 2.16], ["Co", 1.73]], "Si_at_the_top": {"height_A": -0.51, "neighbours_A": {"Co": [2.1, 2.12, 2.18, 2.4], "Ta": [2.4]}, "next_atom_beyond_those_A": 2.78, "Voronoi_volume_A3": 11.7, "Bader_charge_e": 0.5, "moment_muB": -0.01}, "top_over_its_two_ends_eV": {"r²SCAN": [1.05, 1.24]}, "top_over_the_lowest_form_eV": {"r²SCAN": 2.72}}, {"hop": 5, "between_forms": ["C", "M"], "atoms_that_move_A": [["Co", 4.14], ["Ta", 0.94]], "Co_at_the_top": {"height_A": -0.09, "neighbours_A": {"Si": [2.08], "Ta": [2.22, 2.3], "Co": [2.24]}, "next_atom_beyond_those_A": 2.56, "Voronoi_volume_A3": 12.0, "Bader_charge_e": -0.91, "moment_muB": 0.18}, "top_over_its_two_ends_eV": {"r²SCAN": [2.34, 0.8]}, "top_over_the_lowest_form_eV": {"r²SCAN": 2.93}}], "lowest_route_along_[100]": {"hops_in_a_repeat": 7, "repeat_A": {"[100]": 8.76, "[010]": 0.0}, "highest_hop": 4, "migration_barrier_eV": {"r²SCAN": 2.72, "PBEsol": 2.76, "RPBE": 2.52}}, "lowest_route_along_[010]": {"hops_in_a_repeat": 8, "repeat_A": {"[100]": 4.38, "[010]": 13.15}, "highest_hop": 5, "migration_barrier_eV": {"r²SCAN": 2.93, "PBEsol": 2.86, "RPBE": 2.66}}}], "result": {"in the perfect crystal": {"migration_barrier_eV": {"r²SCAN": 1.4, "PBEsol": 1.29, "RPBE": 1.22}}, "along [100]": {"migration_barrier_eV": {"r²SCAN": 2.72, "PBEsol": 2.76, "RPBE": 2.52}}, "along [010]": {"migration_barrier_eV": {"r²SCAN": 2.93, "PBEsol": 2.86, "RPBE": 2.66}}, "segregation_energy_eV_negative_if_bound": {"r²SCAN": -4.08, "PBEsol": -4.44, "RPBE": -3.91}, "easiest_top_over_the_lowest_state_in_the_perfect_crystal_eV": {"r²SCAN": -1.35, "PBEsol": -1.69, "RPBE": -1.39}, "easiest_direction_less_the_perfect_crystal_eV": {"r²SCAN": 1.33, "PBEsol": 1.47, "RPBE": 1.3}, "agreement": "The methods agree on the sign. In r²SCAN, PBEsol and RPBE the migration barrier is higher along the interface. They span 0.17 eV, or 12% of the largest.", "with_the_segregation_energy_counted": {"about": "That difference plus the segregation energy is the change in the activation energy of the flux that this defect carries, while it's dilute and in equilibrium with the perfect crystal. A strongly bound one soon fills its sites, and then gains less. Another defect may carry more.", "easiest_direction_less_the_perfect_crystal_eV": {"r²SCAN": -2.75, "PBEsol": -2.98, "RPBE": -2.61}, "agreement": "The methods agree on the sign. In r²SCAN, PBEsol and RPBE that flux has a lower activation energy along the interface. They span 0.37 eV, or 12% of the largest."}, "log10_rates": {"about": "The common logarithm of (kT/h) exp(−E/kT), per second, with that migration barrier as E. The prefactor is assumed, and entropies and correlation are left out, so it may be off by a few powers of ten. It's for a defect that is already there.", "at_100_C": {"easiest direction": {"r²SCAN": -23.8, "PBEsol": -24.4, "RPBE": -21.1, "spread": 3.3}, "perfect crystal": {"r²SCAN": -6.0, "PBEsol": -4.5, "RPBE": -3.6, "spread": 2.4}}, "at_400_C": {"easiest direction": {"r²SCAN": -7.2, "PBEsol": -7.5, "RPBE": -5.7, "spread": 1.8}, "perfect crystal": {"r²SCAN": 2.7, "PBEsol": 3.5, "RPBE": 4.0, "spread": 1.3}}}}, "structures": {"of": "the Co interstitial, at the interface, relaxed in r²SCAN", "cell_A": [[8.7644, 0.0, 0.0], [-4.3822, 13.1466, 0.0], [-0.8282, -0.6811, 22.8936]], "interface_at_z_A": 11.45, "symbols": "Si Si Si Si Si Si Si Si Si Si Si Si Ta Ta Ta Ta Ta Ta Ta Ta Ta Ta Ta Ta Ta Ta Ta Co Co Co Co Co Co Co Co Co Co Co Co Si Si Si Si Si Si Si Si Si Si Si Si Si Si Si Si Si Si Si Si Si Si Si Si Si Si Si Si Si Si Si Si Si Si Si Si Si Si Si Si Si Si Si Si Si Si Si Si Si Si Si Si Si Si Si Si Si Si Si Si Ta Ta Ta Ta Ta Ta Ta Ta Ta Ta Ta Ta Ta Ta Ta Ta Ta Ta Ta Ta Ta Ta Ta Ta Ta Ta Ta Ta Ta Ta Ta Ta Ta Ta Ta Ta Ta Ta Ta Ta Ta Ta Ta Ta Ta Co Co Co Co Co Co Co Co Co Co Co Co Co Co Co Co Co Co Co Co Co Co Co Co Co Co Co Co Co Co Co Co Co Co Co Co Co Co Co Co Co Co Co Co Co Co Co Co Co Co Co Co Co Co Co Co Co Co Co Co Co", "lowest_form_A": [[2.82, 10.68, 21.5], [-1.28, 2.25, 21.52], [-1.61, 6.48, 21.77], [-1.36, 10.79, 21.54], [2.89, 2.19, 21.57], [2.98, 6.43, 21.85], [1.58, -0.13, 22.22], [1.64, 4.31, 22.17], [1.54, 8.58, 22.36], [6.01, -0.08, 21.81], [6.0, 4.26, 22.44], [-2.85, 8.64, 21.87], [1.08, 1.31, 19.65], [-2.51, 11.92, 19.54], [-1.59, 9.25, 19.4], [-0.61, 6.58, 19.52], [0.18, 3.87, 19.54], [6.81, 1.23, 19.33], [3.39, 11.87, 19.34], [4.35, 9.3, 19.47], [5.11, 6.6, 19.8], [6.05, 3.89, 19.73], [4.04, 1.22, 19.43], [0.45, 11.75, 19.55], [1.36, 9.17, 19.64], [2.21, 6.53, 19.49], [3.07, 3.84, 19.44], [-0.5, -0.01, 21.45], [-0.6, 4.45, 21.7], [-0.56, 8.58, 21.59], [3.72, -0.1, 21.54], [3.93, 4.42, 21.62], [3.66, 8.49, 21.63], [-3.72, 10.83, 22.2], [0.77, 2.18, 22.44], [0.71, 6.45, 22.45], [0.72, 10.88, 22.38], [5.14, 2.09, 22.17], [5.09, 6.52, 22.61], [-4.17, 12.85, 0.73], [0.23, 4.08, 0.9], [0.2, 8.45, 0.9], [0.22, 12.83, 0.82], [4.65, 4.05, 0.85], [4.6, 8.47, 0.97], [-2.8, 10.64, 1.57], [1.59, 1.87, 1.62], [1.58, 6.24, 1.7], [1.57, 10.65, 1.63], [5.99, 1.85, 1.55], [5.97, 6.25, 1.77], [3.78, 11.48, 3.01], [-0.6, 2.67, 3.03], [-0.6, 7.08, 3.11], [-0.62, 11.47, 2.99], [3.79, 2.68, 3.04], [3.76, 7.06, 3.09], [2.41, 0.51, 3.81], [2.41, 4.85, 3.89], [2.39, 9.27, 3.86], [6.79, 0.52, 3.81], [6.8, 4.85, 3.9], [-1.99, 9.27, 3.87], [-4.17, 12.84, 5.2], [0.22, 4.04, 5.28], [0.2, 8.43, 5.23], [0.21, 12.84, 5.2], [4.6, 4.02, 5.28], [4.58, 8.43, 5.22], [-2.81, 10.63, 5.99], [1.59, 1.87, 6.07], [1.58, 6.22, 6.08], [1.56, 10.64, 6.0], [5.96, 1.87, 6.06], [5.97, 6.21, 6.08], [3.75, 11.46, 7.35], [-0.59, 2.7, 7.49], [-0.61, 7.02, 7.5], [-0.61, 11.48, 7.36], [3.74, 2.66, 7.54], [3.77, 7.03, 7.4], [2.42, 0.47, 8.27], [2.38, 4.85, 8.31], [2.38, 9.26, 8.14], [6.78, 0.49, 8.2], [-1.94, 4.86, 8.32], [-1.99, 9.23, 8.16], [-4.19, 12.74, 9.57], [0.25, 3.99, 10.15], [0.2, 8.43, 9.66], [0.18, 12.72, 9.99], [4.59, 3.98, 9.75], [4.55, 8.37, 9.48], [-2.83, 10.5, 10.22], [1.48, 1.63, 10.47], [1.72, 6.33, 10.49], [1.44, 10.57, 10.22], [6.03, 1.7, 10.41], [5.88, 6.26, 10.46], [2.53, 10.51, 12.46], [3.1, 7.65, 12.62], [4.15, 5.22, 12.33], [4.95, 2.74, 12.48], [5.88, 0.09, 12.52], [-0.45, 10.59, 12.18], [0.27, 7.84, 12.34], [1.1, 5.2, 12.63], [2.09, 2.72, 12.66], [3.05, 0.18, 12.49], [-3.17, 10.84, 12.81], [-2.63, 7.84, 12.67], [-1.68, 5.21, 12.56], [-0.84, 2.62, 12.42], [0.04, 0.1, 12.29], [3.44, 11.88, 14.76], [4.28, 9.2, 14.82], [5.12, 6.55, 14.9], [6.01, 3.95, 14.9], [6.92, 1.36, 14.83], [0.54, 11.81, 14.77], [1.38, 9.18, 14.75], [2.17, 6.56, 14.95], [3.14, 3.99, 14.91], [4.02, 1.34, 14.85], [-2.35, 11.96, 14.97], [-1.52, 9.25, 14.8], [-0.73, 6.6, 14.86], [0.14, 3.95, 14.92], [1.05, 1.35, 14.82], [0.07, 0.02, 17.13], [-3.44, 10.51, 17.17], [-2.61, 7.86, 17.2], [-1.73, 5.24, 17.26], [-0.86, 2.63, 17.16], [5.87, -0.02, 17.08], [2.38, 10.48, 17.13], [3.26, 7.9, 17.21], [4.15, 5.3, 17.27], [5.01, 2.66, 17.22], [2.98, -0.0, 17.17], [-0.51, 10.52, 17.11], [0.33, 7.92, 17.19], [1.18, 5.27, 17.2], [2.06, 2.61, 17.18], [3.74, 10.61, 0.79], [8.1, 1.84, 0.7], [-0.66, 6.24, 0.95], [-0.69, 10.57, 0.74], [3.75, 1.86, 0.76], [3.73, 6.15, 0.94], [-1.94, 12.78, 1.64], [2.49, 4.0, 1.75], [2.44, 8.39, 1.75], [2.48, 12.78, 1.68], [6.84, 3.99, 1.74], [-1.91, 8.4, 1.81], [0.27, 0.56, 2.93], [0.27, 4.91, 3.05], [0.26, 9.34, 3.0], [4.65, 0.56, 2.95], [4.66, 4.9, 3.04], [4.64, 9.34, 3.02], [-2.85, 11.52, 3.87], [1.53, 2.73, 3.91], [1.54, 7.1, 3.94], [1.52, 11.52, 3.87], [5.92, 2.72, 3.91], [5.91, 7.1, 3.96], [3.71, 10.6, 5.14], [-0.66, 1.82, 5.19], [-0.65, 6.18, 5.22], [-0.66, 10.6, 5.15], [3.72, 1.82, 5.18], [3.72, 6.17, 5.21], [-1.94, 12.8, 6.06], [2.45, 3.98, 6.16], [2.45, 8.37, 6.07], [2.45, 12.79, 6.05], [6.84, 3.99, 6.14], [-1.93, 8.36, 6.08], [0.27, 0.56, 7.36], [0.27, 4.92, 7.43], [0.25, 9.3, 7.33], [4.62, 0.56, 7.36], [4.66, 4.89, 7.41], [4.63, 9.3, 7.31], [-2.87, 11.47, 8.17], [1.52, 2.72, 8.4], [1.53, 7.1, 8.3], [1.5, 11.54, 8.2], [5.9, 2.69, 8.32], [5.94, 7.06, 8.28], [3.65, 10.56, 9.44], [-0.64, 1.76, 9.59], [-0.62, 6.13, 9.82], [-0.68, 10.57, 9.42], [3.7, 1.7, 9.77], [3.74, 6.17, 9.54], [-2.08, 12.54, 10.38], [2.51, 4.0, 10.53], [2.41, 8.51, 10.36], [2.49, 12.64, 10.36], [6.7, 3.94, 10.45], [-1.91, 8.44, 10.4], [4.51, 9.27, 11.47]], "top_of_the_easiest_route_A": [[2.82, 10.68, 21.5], [-1.28, 2.25, 21.52], [-1.61, 6.48, 21.77], [-1.36, 10.79, 21.54], [2.89, 2.19, 21.57], [2.98, 6.43, 21.85], [1.58, -0.13, 22.22], [1.64, 4.31, 22.17], [1.54, 8.58, 22.36], [6.01, -0.08, 21.81], [6.0, 4.26, 22.44], [-2.85, 8.64, 21.87], [1.08, 1.31, 19.65], [-2.51, 11.92, 19.54], [-1.59, 9.25, 19.4], [-0.61, 6.58, 19.52], [0.18, 3.87, 19.54], [6.81, 1.23, 19.33], [3.39, 11.87, 19.34], [4.35, 9.3, 19.47], [5.11, 6.6, 19.8], [6.05, 3.89, 19.73], [4.04, 1.22, 19.43], [0.45, 11.75, 19.55], [1.36, 9.17, 19.64], [2.21, 6.53, 19.49], [3.07, 3.84, 19.44], [-0.5, -0.01, 21.45], [-0.6, 4.45, 21.7], [-0.56, 8.58, 21.59], [3.72, -0.1, 21.54], [3.93, 4.42, 21.62], [3.66, 8.49, 21.63], [-3.72, 10.83, 22.2], [0.77, 2.18, 22.44], [0.71, 6.45, 22.45], [0.72, 10.88, 22.38], [5.14, 2.09, 22.17], [5.09, 6.52, 22.61], [-4.15, 12.87, 0.73], [0.26, 4.11, 0.9], [0.22, 8.47, 0.9], [0.25, 12.86, 0.82], [4.67, 4.07, 0.85], [4.62, 8.49, 0.97], [-2.78, 10.67, 1.57], [1.62, 1.9, 1.61], [1.61, 6.28, 1.71], [1.6, 10.68, 1.63], [6.02, 1.89, 1.54], [6.0, 6.29, 1.78], [3.82, 11.52, 2.99], [-0.56, 2.72, 3.0], [-0.56, 7.13, 3.11], [-0.58, 11.51, 2.98], [3.83, 2.73, 3.02], [3.81, 7.12, 3.09], [2.46, 0.57, 3.79], [2.46, 4.92, 3.88], [2.44, 9.32, 3.86], [6.84, 0.57, 3.8], [6.84, 4.92, 3.89], [-1.94, 9.33, 3.87], [-4.11, 12.91, 5.16], [0.28, 4.13, 5.26], [0.27, 8.5, 5.25], [0.27, 12.92, 5.17], [4.66, 4.11, 5.26], [4.63, 8.5, 5.22], [-2.74, 10.7, 5.97], [1.66, 1.97, 6.02], [1.65, 6.32, 6.09], [1.64, 10.72, 6.03], [6.03, 1.96, 6.01], [6.02, 6.31, 6.09], [3.83, 11.54, 7.32], [-0.51, 2.82, 7.41], [-0.55, 7.12, 7.51], [-0.48, 11.59, 7.33], [3.82, 2.76, 7.49], [3.86, 7.16, 7.46], [2.53, 0.61, 8.16], [2.46, 4.97, 8.3], [2.48, 9.39, 8.23], [6.85, 0.61, 8.14], [-1.88, 4.96, 8.31], [-1.96, 9.32, 8.18], [-4.02, 12.94, 9.43], [0.31, 4.06, 10.18], [0.28, 8.5, 9.59], [0.37, 12.6, 10.15], [4.65, 4.08, 9.71], [4.74, 8.48, 9.91], [-2.71, 10.72, 10.26], [1.56, 1.75, 10.39], [1.76, 6.43, 10.48], [2.62, 11.04, 10.94], [6.04, 1.81, 10.32], [5.98, 6.24, 10.46], [2.02, 10.15, 13.09], [3.14, 7.59, 12.59], [4.17, 5.19, 12.34], [5.02, 2.7, 12.48], [5.92, -0.08, 12.52], [-1.1, 10.7, 12.45], [0.23, 7.86, 12.38], [1.14, 5.2, 12.6], [2.11, 2.74, 12.63], [3.15, 0.31, 12.39], [-3.98, 10.0, 12.34], [-2.65, 7.67, 12.66], [-1.61, 5.1, 12.55], [-0.78, 2.33, 12.26], [0.23, -0.38, 12.24], [3.38, 11.77, 14.85], [4.19, 9.05, 14.94], [5.11, 6.44, 14.93], [6.04, 3.86, 14.88], [6.93, 1.26, 14.77], [0.37, 11.77, 14.82], [1.18, 8.95, 15.09], [2.19, 6.43, 14.96], [3.15, 3.89, 14.9], [4.03, 1.3, 14.83], [-2.54, 11.76, 14.67], [-1.69, 9.12, 14.87], [-0.73, 6.48, 14.87], [0.16, 3.82, 14.85], [1.08, 1.23, 14.77], [0.07, -0.03, 17.1], [-3.47, 10.48, 17.14], [-2.65, 7.8, 17.23], [-1.72, 5.17, 17.26], [-0.84, 2.55, 17.13], [5.84, -0.05, 17.09], [2.33, 10.46, 17.22], [3.23, 7.82, 17.26], [4.16, 5.23, 17.27], [5.01, 2.61, 17.21], [2.95, -0.06, 17.11], [-0.6, 10.5, 17.14], [0.27, 7.83, 17.27], [1.19, 5.18, 17.2], [2.06, 2.54, 17.18], [3.76, 10.62, 0.78], [8.12, 1.86, 0.7], [-0.64, 6.26, 0.95], [-0.66, 10.59, 0.74], [3.78, 1.88, 0.76], [3.75, 6.18, 0.94], [-1.91, 12.81, 1.64], [2.51, 4.04, 1.74], [2.47, 8.43, 1.76], [2.51, 12.81, 1.67], [6.86, 4.03, 1.74], [-1.88, 8.44, 1.81], [0.3, 0.6, 2.92], [0.31, 4.96, 3.04], [0.3, 9.38, 3.0], [4.7, 0.6, 2.93], [4.69, 4.95, 3.04], [4.69, 9.38, 3.02], [-2.8, 11.57, 3.85], [1.58, 2.79, 3.88], [1.58, 7.17, 3.94], [1.57, 11.57, 3.86], [5.96, 2.79, 3.88], [5.95, 7.17, 3.96], [3.76, 10.66, 5.13], [-0.6, 1.9, 5.15], [-0.6, 6.26, 5.22], [-0.59, 10.66, 5.15], [3.78, 1.9, 5.15], [3.77, 6.25, 5.22], [-1.86, 12.88, 6.02], [2.52, 4.09, 6.14], [2.51, 8.46, 6.11], [2.51, 12.86, 6.04], [6.89, 4.1, 6.12], [-1.86, 8.43, 6.1], [0.35, 0.67, 7.28], [0.34, 5.02, 7.4], [0.35, 9.38, 7.36], [4.72, 0.66, 7.29], [4.72, 5.01, 7.4], [4.72, 9.38, 7.29], [-2.79, 11.61, 8.09], [1.6, 2.85, 8.32], [1.63, 7.2, 8.32], [1.62, 11.62, 8.31], [5.96, 2.81, 8.24], [5.99, 7.2, 8.36], [3.98, 10.63, 9.39], [-0.54, 1.95, 9.47], [-0.55, 6.23, 9.83], [-0.71, 10.69, 9.3], [3.8, 1.83, 9.68], [3.82, 6.29, 9.61], [-1.91, 12.75, 10.22], [2.57, 4.08, 10.49], [2.56, 8.68, 10.47], [2.74, 13.05, 10.29], [6.77, 3.98, 10.42], [-1.82, 8.58, 10.51], [0.64, 10.14, 11.0]]}, "notes_on_the_results": {"doubts": ["For the Co interstitial, at the interface: its route along [100] passes a form with an atom on another element's site, and such routes weren't sought systematically.", "For the Co interstitial, at the interface: its route along [010] passes a form with an atom on another element's site, and such routes weren't sought systematically.", "For the Co interstitial, at the interface: in r²SCAN, the cell without the defect is magnetic, which may be an artefact.", "For the Co interstitial, at the interface: the final single point at its lowest form is magnetic, which lowers it by 0.11 eV in r²SCAN, and it wasn't relaxed in that state.", "For the Co interstitial, at the interface: the final single point at its highest point along [100] is magnetic, which lowers it by 0.24 eV in r²SCAN, and it wasn't relaxed in that state.", "For the Co interstitial, at the interface: the final single point at its highest point along [010] is magnetic, which lowers it by 0.15 eV in r²SCAN, and it wasn't relaxed in that state.", "For the Co interstitial, in the perfect crystal: the final single point at its lowest form is magnetic, which lowers it by 0.38 eV in r²SCAN, 0.07 eV in PBEsol and 0.11 eV in RPBE, and it wasn't relaxed in that state.", "For the Co interstitial, in the perfect crystal: the final single point at its highest point in any direction is magnetic, which lowers it by 0.29 eV in r²SCAN and 0.08 eV in RPBE, and it wasn't relaxed in that state.", "r²SCAN gives CoSi moments here that are probably that functional's error, and which have moved its values at such interfaces by up to about 30%. So the other methods are the better guide.", "In the perfect crystal's larger cell, r²SCAN's final single point has forces of up to 0.58 eV/Å, so that form may lie somewhat lower."]}, "run_times": ["search for forms and paths on the learned potential PET-OMAT (205 atoms): 6,440 s on 16 vCPUs (AMD EPYC).", "r²SCAN relaxations of forms, paths and saddles in the DFT code, 35 runs (205 atoms): 287 to 5,160 s each on 16 vCPUs (AMD EPYC, Intel Xeon).", "search for forms and paths on the learned potential PET-OMAT, 14 runs (129 to 205 atoms): 3 to 3,587 s each on 8 vCPUs (AMD EPYC, Intel Xeon).", "r²SCAN single point, with a search for lower electronic states, in the DFT code, in which at least one calculation stopped for want of memory, 18 runs: 163 to 1,005 s each on 16 vCPUs (AMD EPYC, Intel Xeon, Intel Xeon 6975P-C, Intel Xeon Platinum 8259CL, Intel Xeon Platinum 8488C).", "r²SCAN single point, with a search for lower electronic states, in the DFT code, 16 runs (205 atoms): 5,951 to 23,776 s each on 32 vCPUs (AMD EPYC, AMD EPYC 9755, Intel Xeon).", "r²SCAN single point, with a search for lower electronic states, in the DFT code, 8 runs (129 to 433 atoms): 50 to 612 s each on one H100.", "r²SCAN single point, with a search for lower electronic states, in the DFT code, in which at least one calculation stopped for want of memory (205 atoms): 16,591 s on 32 vCPUs (AMD EPYC 9755).", "PBEsol stresses of the perfect crystal, for its lattice, in the DFT code (8 atoms): 11 s on 16 vCPUs (AMD EPYC).", "PBEsol single point, with a search for lower electronic states, in the DFT code, 3 runs (205 atoms): 33 to 48 s each on one H100.", "RPBE stresses of the perfect crystal, for its lattice, in the DFT code (8 atoms): 11 s on 16 vCPUs (AMD EPYC).", "RPBE single point, with a search for lower electronic states, in the DFT code, 3 runs (205 atoms): 41 to 66 s each on one H100.", "r²SCAN single point, with a search for lower electronic states, in the DFT code, 2 runs (128 to 204 atoms): 32 to 369 s each on one H200.", "PBEsol single point, with a search for lower electronic states, in the DFT code, 4 runs (128 to 204 atoms): 32 to 33 s each on one H200.", "RPBE single point, with a search for lower electronic states, in the DFT code, 4 runs (128 to 204 atoms): 20 to 43 s each on one H200.", "r²SCAN relaxations of forms, paths and saddles in the DFT code, 7 runs (129 atoms): 133 to 807 s each on 8 vCPUs (AMD EPYC, Intel Xeon).", "r²SCAN relaxation (129 atoms): 165 s on 8 vCPUs (AMD EPYC).", "r²SCAN relaxation (433 atoms): 21 s on one H100."]}